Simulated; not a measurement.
{"formula": "Y2NbNi9", "space_group": "P4/mmm", "property": "Bader charges", "method": {"name": "r²SCAN, with Bader's analysis of the density", "program": "our DFT code", "known_error": "In our tests on over 100 crystals, our DFT code's and VASP's mean charges of an element differed by 0.01 e in the median, and by about 0.3 e at most, in perchlorates, where our DFT code's match a calculation with all the electrons."}, "notes": ["Sites are numbered by element in the order of the structure's list, and are given only where an element's atoms differ by 0.05 e or more.", "A Bader charge is not an oxidation state: in a salt it's usually smaller, and in an alloy it also counts how the atoms share the space.", "Our own script averages the atoms' charges, and gives any maximum of the density on a bond between two like atoms of a non-metal or metalloid to those atoms.", "Electrons between the atoms, as in an electride, count as an atom's unless the density has a maximum there."], "structure": {"cell": {"a": 3.751, "c": 11.327}, "sites": [["Y", "2g", 0, 0, 0.3304], ["Nb", "1a", 0, 0, 0], ["Ni", "1c", 0.5, 0.5, 0], ["Ni", "2e", 0, 0.5, 0.5], ["Ni", "2h", 0.5, 0.5, 0.323], ["Ni", "4i", 0, 0.5, 0.1506]], "relaxed_in": "r²SCAN", "starting_structure": "a guess, made by putting other elements into a known structure and scaling its cell"}, "values": {"mean_charges_e": {"Y": 1.5, "Nb": 1.25, "Ni": -0.47}, "charges_of_unlike_sites_e": {"Ni1": -0.34, "Ni2": -0.51, "Ni3": -0.54, "Ni4": -0.45}, "mean_basin_volumes_Å3": {"Y": 12.7, "Nb": 12.4, "Ni": 13.5}}, "ground_state": {"method": "r²SCAN", "program": "our DFT code", "energy_above_hull_meV_per_atom": 120, "magnetic_order": "none"}, "run_times": {"this_property": ["Our DFT code, r²SCAN single point with Bader charges (12 atoms, 588 k-points): 33 s on 4 vCPUs (AMD EPYC)."]}}